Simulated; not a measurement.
{"material": "amorphous Al₇₀Ta₂₄Si₆ oxide", "family": "silicate, aluminate and oxynitride glasses", "design": {"Al": 70, "Mg": 0, "Sr": 0, "La": 0, "Y": 0, "Sc": 0, "Ta": 24, "Ti": 0, "nitrogen": 0}, "nominal_atomic_percent": {"Al": 25.27, "Ta": 8.66, "Si": 2.17, "O": 63.9}, "method": "One small cell of this glass, which a learned potential quenched from the melt. r²SCAN in the DFT code relaxed the atoms without spin, in a cell whose volume the potential had set, and HSE06 was run on the result. A gap lies between a cell's highest filled and lowest empty levels at Γ, so tail and defect states count. The formation energy is from the elements' crystals and O₂ and N₂ molecules, with no correction. The quench is many orders of magnitude faster than any real melt's, and the glass has no hydrogen or pores, so a deposited film may be denser or lighter. This composition may crystallise or unmix when it is really melted.", "check_against_measurements": "None of these values has been checked against measurements.", "atoms_in_the_cell": {"Al": 19, "O": 50, "Si": 2, "Ta": 7}, "shows_crystalline_order": false, "formation_energy_ev_per_atom": -3.048, "r2scan_gap_ev": 3.758, "hse06_gap_ev": 4.941, "relaxation": {"converged": true, "steps": 7, "energy_change_ev": -0.147, "largest_force_left_ev_per_angstrom": 0.047}, "structure_from_the_learned_potential": {"cubic_cell_side_angstrom": 9.972, "positions_angstrom": {"Al": [[9.361, 5.824, 0.811], [9.122, 3.082, 9.133], [6.631, 7.6, 2.427], [0.711, 6.746, 8.427], [1.378, 6.156, 3.707], [3.902, 6.472, 5.991], [4.331, 2.953, 1.079], [0.683, 1.792, 3.718], [1.952, 4.047, 8.987], [5.952, 2.331, 6.401], [5.59, 5.078, 3.324], [8.757, 4.47, 3.578], [3.397, 3.736, 4.382], [3.87, 7.516, 8.57], [6.625, 0.831, 9.16], [7.329, 3.177, 1.232], [7.516, 7.486, 9.471], [6.037, 9.093, 6.959], [1.738, 9.493, 8.027]], "O": [[2.127, 7.804, 8.445], [6.905, 9.042, 8.88], [5.36, 1.429, 0.352], [1.81, 4.701, 4.684], [0.876, 2.761, 9.695], [3.552, 3.785, 9.637], [3.855, 5.703, 7.642], [4.349, 3.747, 2.758], [6.953, 1.818, 5.001], [9.152, 3.426, 7.42], [4.008, 6.472, 0.048], [5.833, 3.902, 0.524], [2.649, 0.111, 6.524], [3.244, 8.42, 1.711], [0.187, 0.339, 4.579], [4.745, 0.924, 3.106], [1.007, 5.411, 9.599], [0.408, 5.992, 6.89], [0.558, 1.48, 1.997], [6.439, 6.238, 8.82], [3.003, 1.565, 1.097], [5.096, 6.528, 2.318], [5.915, 3.676, 7.54], [4.71, 7.859, 6.977], [8.608, 4.228, 0.441], [4.395, 2.524, 5.516], [7.866, 1.978, 9.643], [1.326, 0.284, 9.524], [0.133, 7.52, 4.285], [2.372, 2.189, 4.196], [7.465, 8.144, 6.353], [0.43, 8.899, 6.965], [2.585, 9.518, 3.973], [6.789, 6.525, 3.93], [4.178, 9.174, 9.326], [7.172, 4.213, 2.827], [4.52, 5.216, 4.839], [9.701, 3.171, 4.379], [6.073, 0.91, 7.467], [5.912, 9.094, 1.782], [8.719, 5.393, 5.107], [2.462, 7.195, 5.169], [5.324, 9.735, 5.275], [9.836, 5.516, 2.578], [9.227, 7.086, 9.326], [7.754, 6.986, 1.231], [1.818, 3.709, 7.259], [7.606, 8.839, 3.652], [2.468, 6.092, 2.362], [7.361, 1.668, 2.27]], "Si": [[1.389, 1.456, 0.638], [3.643, 6.831, 1.596]], "Ta": [[4.305, 9.876, 1.083], [5.216, 4.824, 8.821], [0.372, 4.269, 6.183], [3.681, 0.746, 4.906], [1.222, 8.883, 5.233], [8.201, 7.309, 4.907], [6.625, 0.628, 3.594]]}}, "structure_relaxed_by_dft": {"cubic_cell_side_angstrom": 9.972, "positions_angstrom": {"Al": [[9.33, 5.847, 0.852], [9.128, 3.097, 9.152], [6.607, 7.613, 2.429], [0.724, 6.711, 8.452], [1.414, 6.177, 3.762], [3.897, 6.484, 5.961], [4.356, 2.932, 1.057], [0.688, 1.815, 3.698], [1.97, 4.034, 8.986], [5.943, 2.328, 6.388], [5.58, 5.064, 3.309], [8.75, 4.479, 3.596], [3.389, 3.73, 4.382], [3.868, 7.481, 8.566], [6.641, 0.829, 9.168], [7.331, 3.183, 1.227], [7.525, 7.49, 9.472], [6.037, 9.099, 6.95], [1.719, 9.478, 8.018]], "O": [[2.128, 7.795, 8.415], [6.929, 9.039, 8.863], [5.353, 1.412, 0.333], [1.811, 4.704, 4.719], [0.891, 2.736, 9.669], [3.575, 3.747, 9.603], [3.858, 5.703, 7.628], [4.341, 3.747, 2.74], [6.952, 1.853, 4.987], [9.147, 3.463, 7.451], [3.974, 6.438, 0.051], [5.842, 3.907, 0.511], [2.643, 0.082, 6.506], [3.269, 8.387, 1.696], [0.203, 0.37, 4.577], [4.76, 0.95, 3.133], [1.042, 5.393, 9.603], [0.413, 5.997, 6.898], [0.536, 1.505, 1.976], [6.432, 6.229, 8.829], [2.999, 1.563, 1.111], [5.088, 6.522, 2.309], [5.936, 3.684, 7.536], [4.705, 7.868, 6.981], [8.627, 4.236, 0.466], [4.372, 2.527, 5.537], [7.876, 1.986, 9.656], [1.355, 0.247, 9.541], [0.123, 7.547, 4.325], [2.385, 2.179, 4.178], [7.456, 8.102, 6.349], [0.414, 8.948, 6.946], [2.592, 9.543, 3.962], [6.775, 6.526, 3.92], [4.213, 9.136, 9.339], [7.174, 4.22, 2.824], [4.527, 5.212, 4.824], [9.697, 3.178, 4.368], [6.078, 0.917, 7.471], [5.896, 9.112, 1.781], [8.691, 5.409, 5.124], [2.474, 7.21, 5.137], [5.357, 9.753, 5.277], [9.814, 5.555, 2.608], [9.24, 7.07, 9.35], [7.726, 6.99, 1.229], [1.799, 3.695, 7.256], [7.588, 8.826, 3.647], [2.457, 6.063, 2.373], [7.347, 1.68, 2.277]], "Si": [[1.395, 1.451, 0.634], [3.626, 6.799, 1.601]], "Ta": [[4.279, 9.86, 1.073], [5.215, 4.82, 8.8], [0.366, 4.275, 6.209], [3.686, 0.738, 4.905], [1.224, 8.928, 5.232], [8.188, 7.304, 4.891], [6.622, 0.642, 3.602]]}}, "run_times": ["a learned potential's quench at 7 K/ps in LAMMPS, 4 melts to a run, 4 runs (399 to 402 atoms): 3,178 to 3,744 s each on 4 vCPUs (AMD EPYC).", "a learned potential's quench of 6 small cells in LAMMPS (83 atoms): 284 s on 4 vCPUs (AMD EPYC).", "r²SCAN relaxation, 6 runs (78 to 83 atoms): 42 to 73 s each on 16 vCPUs (Intel Xeon).", "r²SCAN single point, 6 runs (78 to 83 atoms): 8 to 18 s each on 16 vCPUs (Intel Xeon).", "HSE06 single point, 6 runs (78 to 83 atoms): 12 to 40 s each on 16 vCPUs (AMD EPYC, Intel Xeon)."]}